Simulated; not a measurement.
{"series": "The cleavage of wurtzite crystals on (1 0 -1 0), with H between sites, 2 in 1 cell", "what_changes": "the crystal", "about": "These values are gathered from the members' own records, and the series may have further members that aren't given here. A pair of members is compared in the methods that have both. The methods disagree on it if two put it in opposite orders, each by more than any stated margin, and it's otherwise too close to tell if one is within that margin. Signs are counted likewise. A percentage is null where the mean size is within the margin. Agreement between methods doesn't show that they're right.", "quantities": [{"quantity": "the change in the relaxed work of separation, in eV for each guest", "methods_and_checks": ["The work of separation is the energy to part the crystal at a cut, per unit area, and so is the sum of the two new faces' energies. The rigid one moves the two sides apart with no atom relaxed, and the traction is its slope with the opening. The relaxed work's change for each guest is the guest's energy on the new face less that in the crystal, which is the segregation energy in Rice and Wang's theory of embrittlement. A negative one weakens the crystal. The number of guests is fixed, as in a fast fracture, and every cell is neutral. r²SCAN relaxed a member in VASP 6.6.1 (a patched build), and any other functional is a single point on its structures, strained to its own lattice but for HSE06 and r²SCAN+rVV10. Values of this sort haven't been checked against measurements."], "members": [{"member": "AlN", "note": "The clean slab's relaxation reaches its held middle, whose bonds changed by up to 1.5% and whose forces reach 0.5 eV/Å. So a thicker slab may give a lower work.", "r2SCAN": -1.74, "PBEsol": -1.66, "r2SCAN+rVV10": -1.78, "HSE06": -1.73}, {"member": "GaN", "r2SCAN": -1.18, "PBEsol": -1.08, "r2SCAN+rVV10": -1.23, "HSE06": -1.15}], "agreement": {"margin": 0.03, "all methods": {"on_each_member's_sign": {"agree": 2, "disagree": 0}, "on_each_pair's_order": {"agree": 1, "disagree": 0}}, "PBEsol against r2SCAN": {"on_each_member's_sign": {"agree": 2, "disagree": 0}, "on_each_pair's_order": {"agree": 1, "disagree": 0}, "mean_difference": 0.09, "mean_absolute_difference_as_percent_of_the_mean_size": 6.2, "mean_absolute_difference_in_changes_between_members_as_percent_of_their_mean_size": 3.6}, "r2SCAN+rVV10 against r2SCAN": {"on_each_member's_sign": {"agree": 2, "disagree": 0}, "on_each_pair's_order": {"agree": 1, "disagree": 0}, "mean_difference": -0.045, "mean_absolute_difference_as_percent_of_the_mean_size": 3.1, "mean_absolute_difference_in_changes_between_members_as_percent_of_their_mean_size": 1.8}, "HSE06 against r2SCAN": {"on_each_member's_sign": {"agree": 2, "disagree": 0}, "on_each_pair's_order": {"agree": 1, "disagree": 0}, "mean_difference": 0.02, "mean_absolute_difference_as_percent_of_the_mean_size": 1.4, "mean_absolute_difference_in_changes_between_members_as_percent_of_their_mean_size": 3.6}}}, {"quantity": "the change in the peak of the rigid traction, in per cent", "methods_and_checks": ["The work of separation is the energy to part the crystal at a cut, per unit area, and so is the sum of the two new faces' energies. The rigid one moves the two sides apart with no atom relaxed, and the traction is its slope with the opening. The relaxed work's change for each guest is the guest's energy on the new face less that in the crystal, which is the segregation energy in Rice and Wang's theory of embrittlement. A negative one weakens the crystal. The number of guests is fixed, as in a fast fracture, and every cell is neutral. r²SCAN relaxed a member in VASP 6.6.1 (a patched build), and any other functional is a single point on its structures, strained to its own lattice but for HSE06 and r²SCAN+rVV10. Values of this sort haven't been checked against measurements."], "members": [{"member": "AlN", "note": "The clean slab's relaxation reaches its held middle, whose bonds changed by up to 1.5% and whose forces reach 0.5 eV/Å. So a thicker slab may give a lower work.", "r2SCAN": -74.4, "PBEsol": -73.3, "r2SCAN+rVV10": -72.9}, {"member": "GaN", "r2SCAN": -60.7, "PBEsol": -61.4, "r2SCAN+rVV10": -59.9}], "agreement": {"margin": 1.0, "all methods": {"on_each_member's_sign": {"agree": 2, "disagree": 0}, "on_each_pair's_order": {"agree": 1, "disagree": 0}}, "PBEsol against r2SCAN": {"on_each_member's_sign": {"agree": 2, "disagree": 0}, "on_each_pair's_order": {"agree": 1, "disagree": 0}, "mean_difference": 0.2, "mean_absolute_difference_as_percent_of_the_mean_size": 1.3, "mean_absolute_difference_in_changes_between_members_as_percent_of_their_mean_size": 13.1}, "r2SCAN+rVV10 against r2SCAN": {"on_each_member's_sign": {"agree": 2, "disagree": 0}, "on_each_pair's_order": {"agree": 1, "disagree": 0}, "mean_difference": 1.15, "mean_absolute_difference_as_percent_of_the_mean_size": 1.7, "mean_absolute_difference_in_changes_between_members_as_percent_of_their_mean_size": 5.1}}}]}